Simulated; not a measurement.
{"reaction": "BHCl2 + SiH4 → BH2Cl + SiH3Cl", "what": "Exchange of ligands in the gas: Cl on B changes places with H on the Si of SiH4.", "about": "One reaction of two uncharged molecules in the gas. The first is a precursor for atomic layer or chemical vapour deposition, a fragment of one or the product of its earlier exchanges, and the other a co-reactant, etchant, by-product or radical that it may meet. Such reactions run where doses overlap, and are only analogues of those on a surface. The reaction was listed by rule, so the same pair may react faster in another way, and its molecules may never have been made. Each is taken as a monomer, though some, such as BH3 and many of Al's, dimerise. Formulas show which atoms are joined, and no multiple bonds.", "method": {"program": "PySCF 2.15.1, in Gaussian basis sets with density fitting. Elements beyond Kr have scalar-relativistic core potentials, and lighter ones no relativity.", "search": "The learned potential OrbMol-v2 searched each molecule's shapes, conformers and spins. It sought the path from random guesses with the bonds half made, and by drawing the free molecules together, and followed each saddle down on both sides. Isomers of one complex are taken to interconvert freely.", "structures": "The lowest few forms of each molecule and the lowest path's saddles were relaxed in ωB97X-D3(BJ), in def2-TZVP with def2-SVP on C and H. So were that path's intermediates, and the reactants' complex and the deepest one where the potential binds them by over 34 kJ/mol, in one whole spin. That functional also gave the harmonic vibrations (by finite differences), the dipoles, the Mayer bond orders and the Hirshfeld charges, whose free atoms are spherical, spin-restricted Hartree–Fock ones.", "energies": "Single points on those structures in def2-TZVPD, with no counterpoise correction. ωB97M-V is the main method, and each molecule has the spin that is lowest in it. Open shells are unrestricted, and so is a singlet saddle, pair's complex or molecule with a partly filled d shell, where ωB97X-D3(BJ) finds that lower. Those states were tested for stability only in that functional, from which the others start. The d⁰ molecules of Cr, Ru and Os were tested too, unless a doubt says otherwise, but are taken as open shells only where all four functionals prefer that by 8 kJ/mol or more, since exact exchange favours it. Other singlet molecules are restricted and untested. r²SCAN has no exact exchange, and usually puts barriers too low. Spin–orbit coupling is left out, but for the levels of free O, OH and halogen atoms, which are from separate first-order PBE0 runs in our DFT code.", "CCSD(T)": "On restricted Hartree–Fock orbitals with a frozen core, in def2-TZVPP, plus MP2's change on going to def2-QZVPP. It isn't extrapolated to a complete basis. Transition metals' outer s and p shells, and the d shells of Ga to Br and In to I, are correlated in these valence bases with no counterpoise correction, which overbinds their saddles and complexes (by up to 26 kJ/mol, or 39%, in a few tests in MP2).", "thermal_terms": "Ideal gases at 1 bar, of rigid rotors with unscaled harmonic vibrations, each in one conformer. The entropy of modes under about 100 cm⁻¹ is damped by Grimme's formula. All the methods share these terms.", "rates": "Transition-state theory from the free reactants over each saddle, with Eckart's tunnelling. That is in series with their meeting, as hard spheres 5 Å across, and with the products' parting, by detailed balance with such a meeting (or for a single product, with its falling apart at kT/h). They're forward rates, in the limit of high pressure, with any complex in a steady state. An error of 10 kJ/mol changes one eightfold at 300 °C. The shared entropies' error can be tenfold too, and isn't in the spread."}, "known_errors": ["Against measurements on small molecules, ωB97M-V missed three of our five marks. Its reaction enthalpies are off by 7 kJ/mol on average (8%) in 27 cases with no transition metal, which passed, and by 20 (24%) in 14 with one, which missed. Its 16 rates of abstraction are off threefold on average, which passed. Its 12 other rates are off twentyfold, and their changes between like cases by 106%, which missed. The worst are its only two of transition metals: Ti(NMe2)4 with NH3 is ten million times too slow, for no known reason, and Fe(CO)4 with H2, which changes spin, 20,000 times too fast. Its 20 activation energies are off by 7 kJ/mol (42%), which missed. In that order CCSD(T), which lacks that Ti case, is off by 6%, 16%, elevenfold, eightfold and 21%. Four more cases have no calculated rate. Nearly all the rates are of silanes and germanes, and none is of Mo, W, Ru, Rh or Ir, nor of an exchange between centres, a silylation, an addition to an oxo or a transfer of O.", "In 47 random cases with a rate, most of them small, a separate search from other random starts gave one over ten times higher in 1 (2%), by 300,000 times, and over ten times lower in 2.", "DFT refines only the potential's lowest saddle for a stage, unless that fails. "], "molecules": {"BHCl2": {"spin": "singlet", "reacting_bonds": ["B–Cl 1.74 Å, order 1.32"], "charges_e": ["B +0.16"], "dipole_D": 0.52, "symmetry_number": 2}, "SiH4": {"spin": "singlet", "reacting_bonds": ["Si–H 1.48 Å, order 0.96"], "charges_e": ["Si +0.29"], "dipole_D": 0.0, "symmetry_number": 12}, "BH2Cl": {"spin": "singlet", "reacting_bonds": ["B–H 1.19 Å, order 0.97"], "charges_e": ["B +0.17"], "dipole_D": 0.64, "symmetry_number": 2}, "SiH3Cl": {"spin": "singlet", "reacting_bonds": ["Si–Cl 2.05 Å, order 1.13"], "charges_e": ["Si +0.34"], "dipole_D": 1.34, "symmetry_number": 3}}, "reaction_enthalpy_at_298_K_kJ_mol": {"ωB97M-V": 2.8, "PW6B95-D3(BJ)": 4.5, "PBE0-D3(BJ)": 6.2, "r²SCAN-D4": 7.2, "CCSD(T)": 2.6, "range": "4.6 kJ/mol, of values near zero", "signs": "agree"}, "of_which_zero_point_kJ_mol": 3.3, "reaction_entropy_at_298_K_J_mol_K": 12.4, "ωB97M-V_reaction_free_energy_at_1_bar_kJ_mol": {"100 °C": -1.8, "200 °C": -3.0, "300 °C": -4.2, "400 °C": -5.5}, "paths": [{"whole_spin": "singlet", "tries": 192, "path": "The lowest found. A lower one may exist.", "stages": [{"saddle_between": "the reactants' complex and the products' complex, by descents in DFT", "imaginary_mode_cm-1": "321i", "enthalpy_over_the_free_reactants_at_298_K_kJ_mol": {"ωB97M-V": 81.3, "PW6B95-D3(BJ)": 74.0, "PBE0-D3(BJ)": 68.7, "r²SCAN-D4": 75.8, "CCSD(T)": 90.5, "range": "21.8 kJ/mol, 28% of their mean size", "signs": "agree"}, "of_which_zero_point_kJ_mol": 12.5, "entropy_at_298_K_J_mol_K": -142.5, "parting": ["B–Cl 1.94 Å, order 0.79", "Si–H 1.79 Å, order 0.35"], "forming": ["B–H 1.26 Å, order 0.61", "Si–Cl 2.36 Å, order 0.57"], "other_bonds_between_the_two": ["B–Si 2.41 Å, order 0.21"], "charge_on_the_first_reactants_atoms_e": -0.13, "structure_Å": "Cl 0.00 0.00 0.00; B -1.80 0.12 -0.19; H -2.40 0.82 0.56; Cl -2.58 -1.65 -0.22; Si -1.82 -0.97 -2.34; H -2.08 0.50 -1.36; H -1.26 -2.32 -2.51; H -0.83 -0.06 -2.97; H -3.16 -0.82 -2.94"}]}], "rates": {"°C": [100, 200, 300, 400], "log10_rate_constant_cm3_per_molecule_and_s": {"ωB97M-V": [-25.2, -22.7, -21.0, -19.7], "PW6B95-D3(BJ)": [-24.2, -21.9, -20.3, -19.2], "PBE0-D3(BJ)": [-23.5, -21.3, -19.8, -18.8], "r²SCAN-D4": [-24.5, -22.1, -20.5, -19.3], "CCSD(T)": [-26.5, -23.7, -21.8, -20.4], "range": [3.0, 2.4, 2.0, 1.6]}, "ωB97M-V_log10_chance_per_collision": [-15.9, -13.4, -11.7, -10.5], "ωB97M-V_limited_at_300_°C_by": "a saddle", "ωB97M-V_tunnelling_factor_at_the_highest_saddle": [1.1, 1.0, 1.0, 1.0]}, "run_times": ["search over shapes, conformers and spins, with the learned potential OrbMol-v2, 4 runs (4 to 5 atoms): 9 to 13 s each on 4 vCPUs (AMD EPYC, Intel Xeon).", "ωB97X-D3(BJ) relaxations and vibrations, and single points in four functionals, in PySCF, 4 runs (4 to 5 atoms): 18 to 44 s each on 4 vCPUs (AMD EPYC).", "search for a reaction's path, with the learned potential OrbMol-v2, 2 runs (9 atoms): 155 to 359 s each on 16 vCPUs (AMD EPYC).", "ωB97X-D3(BJ) saddle search and vibrations, and single points in four functionals, in PySCF (9 atoms): 739 s on 8 vCPUs (Intel Xeon).", "CCSD(T) in a triple-zeta basis, and MP2 in that and a quadruple-zeta one, in PySCF (9 atoms): 105 s on 8 vCPUs (AMD EPYC).", "CCSD(T) in a triple-zeta basis, and MP2 in that and a quadruple-zeta one, in PySCF, 4 runs (4 to 5 atoms): 24 to 42 s each on 4 vCPUs (AMD EPYC)."]}